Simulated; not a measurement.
{"formula": "LaRhPdP2", "space_group": "P4/nmm", "property": "plasma frequency and Fermi velocity", "method": {"name": "r²SCAN", "program": "The DFT code and BoltzTraP2 26.3.1", "known_error": "In our tests on 28 metals, its plasma frequencies missed the measured ones by 13% in the median and were mostly too high, most of all in the magnets Fe and FeSn, at 1.7 and 2.6 times the measured."}, "notes": ["BoltzTraP2 interpolated the bands from 1904 irreducible k-points. The sums over the Fermi surface are at 300 K, without spin–orbit coupling. The plasma frequency is Drude's, unscreened. All electrons are taken to have one mean free path λ, which isn't calculated. Correlations that make electrons heavier are left out."], "structure": {"origin_choice": 2, "cell": {"a": 4.27, "c": 9.58}, "sites": [["La", "2c", 0.25, 0.25, 0.2555], ["Rh", "2c", 0.25, 0.25, 0.6054], ["Pd", "2a", 0.75, 0.25, 0], ["P", "2b", 0.75, 0.25, 0.5], ["P", "2c", 0.25, 0.25, 0.8563]], "relaxed_in": "r²SCAN", "starting_structure": "a guess, made by putting other elements into another crystal's structure, and relaxing or resizing it with learned potentials"}, "values": {"plasma_frequency_eV": 4.23, "rms_fermi_velocity_1e5_m_per_s": 5.75, "resistivity_times_mean_free_path_1e-16_ohm_m2": 16.2, "lowest_plasma_frequency_eV": 2.75, "highest_plasma_frequency_eV": 4.81, "resistivity_times_mean_free_path_along_best_axis_1e-16_ohm_m2": 12.5, "resistivity_times_mean_free_path_along_worst_axis_1e-16_ohm_m2": 40.5}, "ground_state": {"method": "r²SCAN", "program": "dft", "energy_above_hull_meV_per_atom": 0, "magnetic_order": "none"}, "notes_on_the_results": {"notes": ["The plasma frequency is 4.81 eV in the ab plane and 2.75 along c, with a root mean square of 4.23. On their own k-mesh, these sums have 0.36 states per eV and atom at the Fermi level.", "The resistivity times λ is 12.5 × 10⁻¹⁶ Ω m² in the ab plane and 40.5 along c, with a harmonic mean of 16.2."]}, "run_times": {"this_property": ["r²SCAN single point with band energies (10 atoms, 256 k-points, bands at 56 k-points): 14 s on 4 vCPUs (AMD EPYC).", "r²SCAN single point with band energies, 9 runs (10 atoms, 256 k-points): from 7 s (bands at 126 k-points) to 24 s (bands at 952 k-points) on 16 vCPUs (AMD EPYC), summing to 2.2 min.", "BoltzTraP2, band interpolation and Boltzmann transport, 5 runs (10 atoms, 5 bands): from 3 s (56 irreducible k-points) to 25 s (1,904 irreducible k-points) on 4 vCPUs (AMD EPYC), summing to 40 s.", "Together these used 39 vCPU-minutes."]}}